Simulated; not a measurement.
{"material": "Fd-3m Ge(111) on Pnma SrY₂O₄(001)", "family": "junctions of semiconductors and insulators", "design": {"substrate": "SrY2O4", "film": "Ge", "fit": 1}, "method": "One abrupt interface between two stoichiometric slabs in vacuum, at 0 K, with the film strained to the substrate. Indices are on the axes of each space group's standard setting. Each crystal was relaxed beforehand in r²SCAN+rVV10 in VASP. The learned potential PET-MAD ranked its faces and endings, and with D3 chose the arrangement, and but for magnetic metals and some other magnets set the film's thinning and inner displacements and each slab's far face, which DFT holds as they are. r²SCAN+rVV10 in our DFT code (PAW, 480 eV, dipole correction) relaxed up to 6 Å on each side of the interface, and the same atoms of each slab alone, for up to three pairs of endings. The values are those of the pair with the highest work of separation less the cost of its two cuts, which is the potential's less what the bare slabs gain in DFT. Band edges are those of the unstrained bulk crystals in HSE06, plus any spin–orbit shift from r²SCAN in VASP, lined up by the atoms' potentials in each slab's middle, and followed to the interface along any field there.", "check_against_measurements": {"summary": "The valence offsets were compared with published measurements on 103 pairs, whatever face was measured, and the conduction offsets on 40, many of them derived from measured gaps. They were 0.91 and 0.93 eV off (root mean square). Half of the valence offsets were within 0.38 eV, but 19 missed by over 1 eV, and the worst by 3.9 eV. Sorted afterwards, those with a face that is said to be made neutral by a partly filled plane, or with a warning of a field, did no better than predicting no change, and those with a gap of over 6 eV were about 1.2 eV off. The work and the dipole are unchecked. About a fifth of the library was added after this comparison: most of its magnets, ordered alloys and semimetals, every crystal of over 24 atoms, and those with Pr, Nd or a noble gas.", "properties": {"valence offset": {"bar": "missed, with a mean error in a change of 0.92 eV, against a bar of 0.35 and 1.76 for predicting no change", "least_change_taken_as_resolved": "0.95 eV"}, "conduction offset": {"bar": "missed, with a mean error in a change of 0.70 eV, against a bar of 0.35 and 1.42 for predicting no change", "least_change_taken_as_resolved": "0.95 eV"}}}, "known_limit": "Our DFT code often warns that a k-mesh, which is shifted off Γ, lacks the crystal's symmetry. For 107 bulk crystals with that warning, the HSE06 gaps were within 0.1 eV of VASP's. Its effect on the slabs is untested.", "warnings": ["Only those faces of SrY₂O₄ that have small cells were tried, so it may have one of lower energy.", "Nothing tests how far the two crystals would react in time, or whether this interface could be grown. Other faces, endings or oxygen contents can give very different values."], "caution": "Some of these results are doubtful; see the notes after them.", "substrate": {"formula": "SrY2O4", "space_group": "Pnma", "lattice_lengths_A": [10.03, 3.404, 11.889], "face": "(001)", "cells_in_the_ending": 1, "outer_planes_before_relaxing": "O, O at 0.5 Å, Sr at 0.8 Å, Y₂ at 1.3 Å", "on_the_relaxed_bare_face": "each element's outermost atom lies at a depth of 0.0 Å for O, 0.8 Å for Sr and 0.9 Å for Y", "hse06_gap_eV": 5.3, "r2scan_rvv10_gap_without_spin_orbit_coupling_eV": 4.25, "spin_orbit_coupling_included": true, "bare_ionisation_energy_eV": 6.37, "bare_electron_affinity_eV": 1.06}, "film": {"formula": "Ge", "space_group": "Fd-3m", "lattice_lengths_A": [5.658, 5.658, 5.658], "face": "(111)", "cells_in_the_ending": 1, "outer_planes_before_relaxing": "Ge, Ge at 0.8 Å", "note": "The lattice lengths are the unstrained crystal's, and the bare levels the strained film's.", "hse06_gap_eV": 0.67, "r2scan_rvv10_gap_without_spin_orbit_coupling_eV": 0.44, "spin_orbit_coupling_included": true, "bare_ionisation_energy_eV": 5.07, "bare_electron_affinity_eV": 4.4}, "fit": "5 cells of Ge(111) on 2 of SrY₂O₄(001), with [1-21] along [010], in 68.3 Å² and 187 atoms; the film is strained by +0.3% and −1.8% in the plane and +0.5% along its normal", "values": {"valence_offset_eV": 3.1, "conduction_offset_eV": -1.53, "work_of_separation_J_per_m2": 1.37, "shortest_distance_across_A": 1.85, "interface_dipole_eV": 1.81, "alignment": "straddling (type I), with the lower conduction edge in Ge and the higher valence edge in Ge"}, "standard_errors": {}, "definitions": {"valence_offset_eV": "The film's valence edge less the substrate's.", "conduction_offset_eV": "The film's conduction edge less the substrate's.", "work_of_separation_J_per_m2": "The energy to part the interface into two relaxed slabs, with the film still strained.", "shortest_distance_across_A": "The shortest distance between an atom of the substrate and one of the film.", "interface_dipole_eV": "How far joining raises the film's levels against the substrate's, from where a common vacuum level puts them."}, "search": ["the learned potential PET-MAD, with D3's dispersion, relaxed 32 placings, and has a work of separation of 1.39 J/m² for this one", "SrY₂O₄ ends, before relaxing and in one cell of its face, in O, O at 0.5 Å, Sr at 0.8 Å, Y₂ at 1.3 Å", "Ge ends, before relaxing and in one cell of its face, in Ge, Ge at 0.8 Å", "the far face of Ge, away from the interface, is capped with hydrogen, which the count of atoms includes"], "other_endings": [], "bonding": "shortest distance across 1.85 Å (Ge–O, the film's atom first); contacts within 1.17 times their covalent radii and 0.7 Å of both atoms' shortest: Ge–O 2.9 per nm² at 1.85–1.88 Å, Ge–Sr 4.4 per nm² at 3.00–3.68 Å, Ge–Y 2.9 per nm² at 3.08–3.17 Å", "structure": {"cell_A": [[-6.808, 0.0, 0.0], [-3.404, -10.03, 0.0], [0.0, 0.0, 60.48]], "symbols": "O O Sr Y Y O O O O Y Y Sr O O O O Sr Y Y O O O O Y Y Sr O O O O Sr Y Y O O O O Y Y Sr O O O O Sr Y Y O O O O Y Y Sr O O O O Sr Y Y O O O O Y Y Sr O O O O Sr Y Y O O O O Y Y Sr O O O O Sr Y Y O O O O Y Y Sr O O O O Sr Y Y O O O O Y Y Sr O O Ge Ge Ge Ge Ge Ge Ge Ge Ge Ge Ge Ge Ge Ge H Ge Ge Ge Ge Ge Ge Ge Ge Ge Ge Ge Ge Ge Ge H Ge Ge Ge Ge Ge Ge Ge Ge Ge Ge Ge Ge Ge Ge H Ge Ge Ge Ge Ge Ge Ge Ge Ge Ge Ge Ge Ge Ge H Ge Ge Ge Ge Ge Ge Ge Ge Ge Ge Ge Ge Ge Ge H", "substrate_atoms": 112, "positions_from_the_learned_potential_A": [[-2.55, -0.32, 6.91], [-4.25, -7.22, 7.5], [-5.96, -2.51, 7.67], [-5.96, -6.04, 8.05], [-4.25, -9.41, 7.84], [-4.26, -4.36, 8.15], [-4.26, -1.49, 9.17], [-5.96, -8.84, 9.54], [-5.96, -5.77, 10.2], [-5.96, -0.79, 10.61], [-4.26, -4.23, 10.6], [-4.26, -7.63, 10.99], [-5.96, -2.95, 11.4], [-4.25, -0.15, 11.84], [-4.25, -5.16, 12.64], [-5.96, -7.91, 13.12], [-4.25, -2.53, 13.43], [-4.25, -9.25, 13.88], [-5.96, -5.79, 13.9], [-5.96, -0.75, 14.29], [-5.96, -3.75, 14.98], [-4.25, -6.28, 15.44], [-4.25, -9.28, 16.13], [-4.25, -4.24, 16.53], [-5.96, -0.78, 16.54], [-5.96, -7.5, 16.99], [-4.25, -2.12, 17.3], [-5.96, -4.87, 17.78], [-5.96, -9.88, 18.58], [-4.25, -7.14, 19.07], [-5.96, -2.48, 19.37], [-5.96, -5.79, 19.83], [-4.25, -9.26, 19.84], [-4.25, -4.26, 20.23], [-4.25, -1.27, 20.92], [-5.96, -8.76, 21.39], [-5.96, -5.77, 22.08], [-5.96, -0.77, 22.47], [-4.25, -4.24, 22.48], [-4.25, -7.55, 22.94], [-5.96, -2.89, 23.24], [-4.25, -0.15, 23.73], [-4.25, -5.2, 24.5], [-5.96, -7.93, 25.03], [-4.25, -2.53, 25.39], [-4.25, -9.27, 25.74], [-5.95, -5.79, 25.7], [-5.94, -0.73, 26.15], [-5.94, -3.93, 26.88], [-4.24, -6.31, 27.33], [-4.28, -9.24, 28.04], [-4.24, -4.25, 28.39], [-5.95, -0.82, 28.38], [-5.97, -7.5, 28.55], [-4.26, -2.12, 28.48], [-5.96, -4.45, 29.83], [-5.96, -0.32, 6.91], [-7.66, -7.22, 7.5], [-2.55, -2.51, 7.67], [-2.55, -6.04, 8.05], [-7.66, -9.41, 7.84], [-7.66, -4.36, 8.15], [-0.85, -1.49, 9.17], [-9.36, -8.84, 9.54], [-2.55, -5.77, 10.2], [-2.55, -0.79, 10.61], [-7.66, -4.23, 10.6], [-7.66, -7.63, 10.99], [-2.55, -2.95, 11.4], [-0.85, -0.15, 11.84], [-7.66, -5.16, 12.64], [-9.36, -7.91, 13.12], [-7.66, -2.53, 13.43], [-7.66, -9.25, 13.88], [-2.55, -5.79, 13.9], [-2.55, -0.75, 14.29], [-2.55, -3.75, 14.98], [-7.66, -6.28, 15.44], [-7.66, -9.28, 16.13], [-7.66, -4.24, 16.53], [-2.55, -0.78, 16.54], [-2.55, -7.5, 16.99], [-0.85, -2.12, 17.3], [-2.55, -4.87, 17.78], [-9.36, -9.88, 18.58], [-7.66, -7.14, 19.07], [-2.55, -2.48, 19.37], [-2.55, -5.79, 19.83], [-7.66, -9.26, 19.84], [-7.66, -4.26, 20.23], [-0.85, -1.27, 20.92], [-9.36, -8.76, 21.39], [-2.55, -5.77, 22.08], [-2.55, -0.77, 22.47], [-7.66, -4.24, 22.48], [-7.66, -7.55, 22.94], [-2.55, -2.89, 23.24], [-0.85, -0.15, 23.73], [-7.67, -5.19, 24.5], [-9.36, -7.94, 25.0], [-7.66, -2.53, 25.46], [-7.66, -9.27, 25.75], [-2.55, -5.82, 25.75], [-2.56, -0.75, 26.14], [-2.57, -3.89, 26.87], [-7.68, -6.29, 27.33], [-7.64, -9.23, 28.05], [-7.67, -4.24, 28.4], [-2.55, -0.84, 28.37], [-2.58, -7.54, 28.82], [-0.83, -2.12, 28.28], [-2.55, -5.23, 29.75], [-4.8, -1.72, 52.02], [-9.33, -9.74, 51.23], [-9.32, -9.74, 48.79], [-7.04, -9.74, 47.95], [-7.03, -9.74, 45.5], [-4.75, -1.71, 44.67], [-4.76, -1.71, 42.22], [-9.29, -9.74, 41.39], [-9.3, -9.74, 38.93], [-7.02, -9.74, 38.1], [-7.03, -9.74, 35.62], [-4.74, -1.71, 34.7], [-4.68, -1.67, 32.2], [-9.32, -9.74, 31.33], [-4.81, -1.72, 53.57], [-1.4, -3.73, 52.02], [-2.52, -1.72, 51.23], [-2.51, -1.72, 48.79], [-7.04, -1.72, 47.95], [-7.03, -1.71, 45.5], [-1.34, -3.72, 44.67], [-1.36, -3.72, 42.22], [-2.48, -1.71, 41.39], [-2.49, -1.71, 38.93], [-7.02, -1.71, 38.1], [-6.98, -1.71, 35.67], [-1.31, -3.71, 34.83], [-1.34, -3.58, 32.4], [-2.38, -1.63, 31.35], [-1.41, -3.73, 53.57], [-8.21, -7.74, 52.02], [-2.52, -5.73, 51.23], [-2.51, -5.73, 48.79], [-7.04, -5.73, 47.95], [-7.03, -5.73, 45.5], [-8.15, -7.73, 44.67], [-8.16, -7.73, 42.22], [-2.48, -5.73, 41.39], [-2.49, -5.73, 38.93], [-7.02, -5.73, 38.1], [-7.01, -5.74, 35.65], [-8.14, -7.72, 34.73], [-8.09, -7.76, 32.24], [-2.45, -5.58, 31.59], [-8.21, -7.74, 53.57], [-4.8, -5.73, 52.02], [-5.92, -3.73, 51.23], [-5.92, -3.73, 48.79], [-3.63, -3.73, 47.95], [-3.63, -3.72, 45.5], [-4.75, -5.73, 44.67], [-4.76, -5.73, 42.22], [-5.88, -3.72, 41.39], [-5.9, -3.72, 38.93], [-3.61, -3.72, 38.1], [-3.6, -3.68, 35.65], [-4.69, -5.72, 34.89], [-4.74, -5.82, 32.48], [-5.85, -3.85, 31.59], [-4.81, -5.74, 53.57], [-4.8, -9.75, 52.02], [-5.92, -7.74, 51.23], [-5.92, -7.74, 48.79], [-3.63, -7.74, 47.95], [-3.63, -7.73, 45.5], [-4.75, -9.74, 44.67], [-4.76, -9.74, 42.22], [-5.88, -7.73, 41.39], [-5.9, -7.73, 38.93], [-3.61, -7.73, 38.1], [-3.59, -7.74, 35.67], [-4.72, -9.75, 34.87], [-4.69, -9.77, 32.46], [-5.75, -7.81, 31.52], [-4.81, -9.75, 53.57]], "relaxed_positions_A": [[-2.55, -0.32, 6.91], [-4.25, -7.22, 7.5], [-5.96, -2.51, 7.67], [-5.96, -6.04, 8.05], [-4.25, -9.41, 7.84], [-4.26, -4.36, 8.15], [-4.26, -1.49, 9.17], [-5.96, -8.84, 9.54], [-5.96, -5.77, 10.2], [-5.96, -0.79, 10.61], [-4.26, -4.23, 10.6], [-4.26, -7.63, 10.99], [-5.96, -2.95, 11.4], [-4.25, -0.15, 11.84], [-4.25, -5.16, 12.64], [-5.96, -7.91, 13.12], [-4.25, -2.53, 13.43], [-4.25, -9.25, 13.88], [-5.96, -5.79, 13.9], [-5.96, -0.75, 14.29], [-5.96, -3.75, 14.98], [-4.25, -6.28, 15.44], [-4.25, -9.28, 16.13], [-4.25, -4.24, 16.53], [-5.96, -0.78, 16.54], [-5.96, -7.5, 16.99], [-4.25, -2.12, 17.3], [-5.96, -4.87, 17.78], [-5.96, -9.88, 18.58], [-4.25, -7.14, 19.07], [-5.96, -2.48, 19.37], [-5.96, -5.79, 19.83], [-4.25, -9.26, 19.84], [-4.25, -4.26, 20.23], [-4.25, -1.27, 20.92], [-5.96, -8.76, 21.39], [-5.96, -5.77, 22.08], [-5.96, -0.77, 22.47], [-4.25, -4.24, 22.48], [-4.25, -7.55, 22.94], [-5.96, -2.89, 23.24], [-4.25, -0.15, 23.73], [-4.25, -5.2, 24.5], [-5.96, -7.93, 25.04], [-4.25, -2.55, 25.4], [-4.25, -9.28, 25.74], [-5.96, -5.78, 25.71], [-5.95, -0.74, 26.14], [-5.94, -3.92, 26.89], [-4.24, -6.29, 27.33], [-4.27, -9.24, 28.02], [-4.24, -4.25, 28.4], [-5.95, -0.83, 28.36], [-5.97, -7.52, 28.53], [-4.25, -2.11, 28.44], [-5.96, -4.41, 29.86], [-5.96, -0.32, 6.91], [-7.66, -7.22, 7.5], [-2.55, -2.51, 7.67], [-2.55, -6.04, 8.05], [-7.66, -9.41, 7.84], [-7.66, -4.36, 8.15], [-0.85, -1.49, 9.17], [-9.36, -8.84, 9.54], [-2.55, -5.77, 10.2], [-2.55, -0.79, 10.61], [-7.66, -4.23, 10.6], [-7.66, -7.63, 10.99], [-2.55, -2.95, 11.4], [-0.85, -0.15, 11.84], [-7.66, -5.16, 12.64], [-9.36, -7.91, 13.12], [-7.66, -2.53, 13.43], [-7.66, -9.25, 13.88], [-2.55, -5.79, 13.9], [-2.55, -0.75, 14.29], [-2.55, -3.75, 14.98], [-7.66, -6.28, 15.44], [-7.66, -9.28, 16.13], [-7.66, -4.24, 16.53], [-2.55, -0.78, 16.54], [-2.55, -7.5, 16.99], [-0.85, -2.12, 17.3], [-2.55, -4.87, 17.78], [-9.36, -9.88, 18.58], [-7.66, -7.14, 19.07], [-2.55, -2.48, 19.37], [-2.55, -5.79, 19.83], [-7.66, -9.26, 19.84], [-7.66, -4.26, 20.23], [-0.85, -1.27, 20.92], [-9.36, -8.76, 21.39], [-2.55, -5.77, 22.08], [-2.55, -0.77, 22.47], [-7.66, -4.24, 22.48], [-7.66, -7.55, 22.94], [-2.55, -2.89, 23.24], [-0.85, -0.15, 23.73], [-7.67, -5.2, 24.51], [-9.36, -7.93, 25.0], [-7.66, -2.54, 25.45], [-7.66, -9.28, 25.74], [-2.55, -5.82, 25.76], [-2.56, -0.75, 26.13], [-2.56, -3.89, 26.88], [-7.68, -6.27, 27.34], [-7.65, -9.24, 28.03], [-7.67, -4.24, 28.41], [-2.54, -0.84, 28.36], [-2.57, -7.55, 28.83], [-0.84, -2.12, 28.29], [-2.55, -5.23, 29.76], [-4.79, -1.71, 52.05], [-9.31, -9.73, 51.25], [-9.31, -9.73, 48.81], [-7.03, -9.73, 47.97], [-7.02, -9.73, 45.53], [-4.74, -1.7, 44.69], [-4.75, -1.7, 42.24], [-9.28, -9.73, 41.41], [-9.29, -9.73, 38.96], [-7.01, -9.73, 38.13], [-7.03, -9.73, 35.64], [-4.73, -1.72, 34.74], [-4.69, -1.69, 32.26], [-9.31, -9.76, 31.33], [-4.8, -1.71, 53.59], [-1.39, -3.72, 52.05], [-2.51, -1.71, 51.25], [-2.5, -1.71, 48.81], [-7.03, -1.71, 47.97], [-7.02, -1.7, 45.53], [-1.33, -3.71, 44.69], [-1.35, -3.71, 42.24], [-2.47, -1.7, 41.41], [-2.48, -1.7, 38.96], [-7.01, -1.7, 38.13], [-6.99, -1.7, 35.7], [-1.3, -3.7, 34.86], [-1.36, -3.55, 32.42], [-2.4, -1.6, 31.34], [-1.4, -3.72, 53.59], [-8.2, -7.73, 52.05], [-2.51, -5.72, 51.25], [-2.5, -5.72, 48.81], [-7.03, -5.72, 47.97], [-7.02, -5.71, 45.53], [-8.14, -7.72, 44.69], [-8.15, -7.72, 42.24], [-2.47, -5.71, 41.41], [-2.48, -5.71, 38.96], [-7.01, -5.71, 38.13], [-7.01, -5.73, 35.67], [-8.14, -7.71, 34.76], [-8.11, -7.77, 32.27], [-2.45, -5.57, 31.61], [-8.2, -7.73, 53.59], [-4.79, -5.72, 52.05], [-5.91, -3.71, 51.25], [-5.91, -3.71, 48.81], [-3.62, -3.71, 47.97], [-3.62, -3.71, 45.53], [-4.74, -5.71, 44.69], [-4.75, -5.71, 42.24], [-5.87, -3.71, 41.41], [-5.88, -3.71, 38.96], [-3.6, -3.71, 38.13], [-3.6, -3.68, 35.68], [-4.69, -5.72, 34.91], [-4.75, -5.84, 32.49], [-5.86, -3.86, 31.62], [-4.8, -5.72, 53.59], [-4.79, -9.73, 52.05], [-5.91, -7.73, 51.25], [-5.91, -7.73, 48.81], [-3.62, -7.73, 47.97], [-3.62, -7.72, 45.53], [-4.74, -9.73, 44.69], [-4.75, -9.73, 42.24], [-5.87, -7.72, 41.41], [-5.88, -7.72, 38.96], [-3.6, -7.72, 38.13], [-3.59, -7.74, 35.7], [-4.71, -9.74, 34.89], [-4.69, -9.78, 32.49], [-5.75, -7.82, 31.5], [-4.8, -9.74, 53.59]], "largest_force_eV_per_A": 0.031}, "notes_on_the_results": {"warnings": ["Alone, the slab of Ge has states deep in its gap, as a face that isn't fully reconstructed does. Its bare levels, the dipole and the work may therefore be far from a real surface's, and so may the line-up where the crystals hardly bond.", "The joined cell has next to no gap in r²SCAN, so the offsets depend on how the states there are filled."]}, "run_times": ["structure search with the learned potential PET-MAD and D3 (187 atoms): 306 s on 16 vCPUs (AMD EPYC).", "r²SCAN+rVV10 potentials and edges of a bulk crystal in our DFT code, 2 runs (2 to 28 atoms): 3 to 9 s each on 16 vCPUs (AMD EPYC).", "HSE06 band edges of a bulk crystal in our DFT code (28 atoms): 7 s on 60 vCPUs (AMD EPYC).", "HSE06 band edges of a bulk crystal in our DFT code (2 atoms): 4 s on 16 vCPUs (AMD EPYC).", "r²SCAN+rVV10 relaxation of a slab in our DFT code, 3 runs (75 to 187 atoms): 195 to 2,085 s each on 16 vCPUs (Intel Xeon).", "r²SCAN+rVV10 single point of a slab in our DFT code, 3 runs (75 to 187 atoms): 54 to 486 s each on 16 vCPUs (Intel Xeon)."]}